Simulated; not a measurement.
{"material": "amorphous Sb₁₇Se₈₃", "family": "chalcogenide glasses", "design": {"Ge": 0, "As": 0, "Sb": 17, "Si": 0, "Ga": 0, "chalcogens": {"Se": 100}}, "nominal_atomic_percent": {"Sb": 17, "Se": 83.0}, "method": "One small cell of this glass. Two learned potentials were used, both NEPs fitted to r²SCAN-D3. The second is the first, fitted further with 1,739 structures of Sb with S, Se or Te. The second quenched this cell from the melt, at the density of its own larger glasses. The first's quench, which is also among the runs, only gave the glass's own record its density. r²SCAN-D3 in the DFT code relaxed the atoms without spin, with the volume held, and HSE06 was run on the result. A gap lies between a cell's highest filled and lowest empty levels at Γ. The gap without tail states leaves about four orbitals per hundred atoms out of each band. The formation energy is from the elements' crystals, with no correction. The quench is many orders of magnitude faster than any real melt's, and the glass has no hydrogen or pores, so a deposited film may be denser or lighter. This composition may crystallise or unmix when it is really melted. The potentials' structures are approximate, which can leave the gaps a little too narrow, and the second's haven't been compared with measurements. No glass with Sb and without Ge was compared with measurements.", "check_against_measurements": "None of these values has been checked against measurements.", "atoms_in_the_cell": {"Sb": 14, "Se": 68}, "shows_crystalline_order": false, "formation_energy_ev_per_atom": -0.012, "r2scan_gap_ev": null, "r2scan_gap_without_tail_states_ev": 1.519, "hse06_gap_ev": null, "hse06_gap_without_tail_states_ev": 2.047, "relaxation": {"converged": true, "largest_force_left_ev_per_angstrom": 0.042}, "structure_from_the_learned_potential": {"cubic_cell_side_angstrom": 13.779, "positions_angstrom": {"Sb": [[5.432, 9.941, 5.187], [11.549, 13.434, 12.768], [12.784, 6.812, 5.248], [2.877, 7.032, 6.21], [0.844, 8.894, 10.848], [9.486, 10.61, 9.486], [5.05, 5.98, 3.111], [9.984, 3.1, 9.855], [2.041, 4.549, 13.165], [9.53, 13.126, 3.645], [4.906, 12.71, 2.786], [6.857, 1.384, 5.513], [11.634, 3.412, 5.262], [13.418, 3.459, 9.158]], "Se": [[12.821, 8.837, 0.402], [10.45, 5.752, 5.338], [3.044, 1.174, 12.897], [0.795, 4.07, 2.591], [13.693, 12.203, 2.017], [3.296, 3.09, 9.718], [7.537, 0.323, 11.892], [13.344, 2.383, 11.647], [12.333, 3.501, 2.682], [12.506, 11.065, 5.121], [13.217, 4.336, 12.906], [4.478, 12.382, 5.338], [8.47, 3.912, 7.843], [7.906, 7.874, 1.743], [2.155, 11.104, 13.182], [9.299, 7.966, 9.089], [5.324, 9.359, 13.613], [4.352, 8.193, 8.09], [0.171, 7.084, 1.497], [1.888, 10.925, 1.722], [3.756, 11.414, 9.057], [7.875, 7.695, 7.292], [9.523, 4.95, 0.298], [7.23, 7.229, 3.925], [8.347, 2.058, 13.305], [4.603, 2.142, 11.424], [10.0, 6.868, 1.551], [7.225, 11.146, 8.216], [2.171, 7.027, 0.247], [4.467, 5.139, 5.482], [1.802, 1.238, 6.281], [6.685, 4.792, 11.71], [11.63, 1.717, 8.383], [6.065, 6.624, 8.379], [9.368, 13.664, 10.554], [8.564, 9.654, 11.726], [0.035, 4.574, 6.166], [13.441, 10.77, 9.422], [11.532, 5.175, 9.613], [2.413, 13.34, 9.149], [9.217, 0.438, 5.984], [6.398, 3.785, 2.555], [13.648, 0.637, 5.037], [1.85, 1.723, 2.626], [7.236, 0.255, 2.666], [8.514, 11.219, 13.463], [4.841, 7.94, 11.805], [4.48, 11.447, 13.0], [12.627, 12.941, 6.573], [8.752, 5.851, 12.025], [13.76, 0.125, 0.45], [6.071, 10.415, 2.68], [12.658, 8.168, 7.503], [12.419, 8.067, 12.029], [10.703, 11.384, 0.471], [10.333, 1.371, 0.561], [6.737, 2.387, 8.018], [10.552, 9.971, 5.844], [8.865, 10.668, 4.299], [0.525, 7.156, 8.865], [3.852, 1.994, 1.187], [5.846, 12.349, 9.701], [5.232, 5.991, 13.118], [3.234, 1.928, 4.58], [2.427, 5.09, 10.588], [3.296, 8.71, 4.27], [7.763, 3.638, 4.472], [0.489, 12.752, 10.382]]}}, "structure_relaxed_by_dft": {"cubic_cell_side_angstrom": 13.779, "positions_angstrom": {"Sb": [[5.47, 9.742, 5.191], [11.079, 13.521, 12.877], [13.116, 7.297, 5.286], [3.133, 6.727, 6.516], [0.929, 9.463, 10.591], [9.382, 10.766, 9.377], [5.087, 5.609, 3.369], [10.085, 2.998, 9.937], [1.616, 4.57, 12.81], [9.345, 13.041, 3.864], [4.839, 12.778, 3.134], [6.795, 1.322, 5.818], [11.772, 3.962, 5.316], [13.326, 2.979, 8.987]], "Se": [[12.325, 8.824, 13.004], [10.73, 6.32, 5.167], [3.76, 0.818, 12.767], [0.956, 3.979, 2.554], [13.371, 12.946, 2.022], [2.884, 2.915, 9.669], [7.302, 0.203, 12.469], [13.098, 2.468, 11.594], [12.458, 3.805, 2.651], [12.848, 10.913, 4.643], [12.847, 4.561, 12.701], [4.526, 12.197, 5.604], [8.456, 3.855, 8.114], [7.872, 7.946, 1.755], [1.62, 10.495, 0.218], [9.596, 8.178, 8.679], [5.039, 9.038, 0.148], [4.381, 7.905, 8.507], [13.236, 7.148, 0.631], [1.44, 11.508, 2.343], [3.635, 11.072, 8.933], [7.879, 7.549, 7.246], [9.579, 4.94, 0.109], [7.112, 7.172, 3.856], [8.096, 2.206, 13.332], [4.632, 2.169, 11.011], [9.892, 6.892, 1.359], [7.141, 11.691, 8.427], [1.706, 7.073, 13.622], [5.189, 5.25, 5.899], [2.188, 1.742, 6.034], [6.752, 4.676, 11.626], [11.484, 1.214, 8.576], [6.316, 6.632, 8.74], [9.188, 13.581, 11.08], [8.659, 9.417, 11.476], [0.285, 4.97, 6.012], [13.293, 11.652, 10.345], [11.619, 4.909, 9.009], [2.535, 13.181, 8.822], [8.934, 13.728, 6.335], [6.62, 3.572, 2.825], [0.108, 0.816, 5.54], [1.82, 1.686, 2.259], [7.183, 0.168, 2.774], [8.233, 10.761, 13.359], [4.418, 7.518, 12.116], [3.827, 10.909, 13.27], [0.201, 12.251, 6.18], [8.831, 5.762, 11.806], [0.294, 0.765, 0.466], [5.961, 10.431, 2.744], [12.769, 8.393, 7.648], [12.553, 8.028, 10.793], [10.296, 11.398, 0.474], [9.987, 1.434, 0.772], [6.715, 2.279, 8.291], [10.796, 10.252, 5.76], [9.051, 10.475, 4.18], [1.221, 9.15, 7.987], [3.921, 1.973, 1.021], [5.602, 11.152, 10.189], [5.265, 5.608, 13.167], [3.76, 1.87, 4.278], [2.259, 5.11, 10.307], [3.204, 8.526, 4.652], [8.015, 3.384, 4.708], [1.232, 13.187, 10.78]]}}, "notes_on_the_results": {"why_null": "Values of r2scan_gap_ev and hse06_gap_ev that aren't known to be sound are left out."}, "run_times": ["the first learned potential's quench at 0.5 K/ps in LAMMPS, 4 melts to a run, 4 runs (400 atoms): 4,212 to 4,271 s each on 4 vCPUs (AMD EPYC).", "the second learned potential's quench at 0.5 K/ps in LAMMPS, 16 melts to a run: 6,774 s on 16 vCPUs (AMD EPYC).", "the second learned potential's quench of small cells in LAMMPS, 6 cells to a run: 83 s on 8 vCPUs (Intel Xeon).", "r²SCAN-D3 relaxation of the atoms in the DFT code, 6 cells to a run: 576 s on 16 vCPUs (Intel Xeon).", "HSE06 single point, 6 cells to a run: 261 s on 16 vCPUs (Intel Xeon).", "r²SCAN-D3 single point, 6 cells to a run: 98 s on 16 vCPUs (Intel Xeon)."]}